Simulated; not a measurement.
{"material": "P-4m2 Si₃Ge(210) [diamond structure (310)] on C2/m MgMoO₄(110)", "family": "junctions of semiconductors and insulators", "design": {"substrate": "MgMoO4", "film": "Si3Ge", "fit": 1}, "method": "One abrupt interface between two stoichiometric slabs in vacuum, at 0 K, with the film strained to the substrate. Indices are on the axes of each space group's standard setting. Each crystal was relaxed beforehand in r²SCAN+rVV10 in VASP. The learned potential PET-MAD ranked its faces and endings, and with D3 chose the arrangement, and but for magnetic metals and some other magnets set the film's thinning and inner displacements and each slab's far face, which DFT holds as they are. r²SCAN+rVV10 in our DFT code (PAW, 480 eV, dipole correction) relaxed up to 6 Å on each side of the interface, and the same atoms of each slab alone, for up to three pairs of endings. The values are those of the pair with the highest work of separation less the cost of its two cuts, which is the potential's less what the bare slabs gain in DFT. A further search with PET-MAD and D3 then tried the film's other turns and mirror images, with the endings that had ranked first. The best placing of each was relaxed in the same way. They're ranked against single points of the first search's leading pair on that build, whose relaxed bare substrate they use where they share it. Another orientation is ranked by its joined cell's energy, as far as that holds with and without the change in the bare film's. A lead of under 0.05 J/m² counts as a tie, or under 0.2 where a cell has rearranged. Band edges are those of the unstrained bulk crystals in HSE06, plus any spin–orbit shift, lined up by the atoms' potentials in each slab's middle, and followed to the interface along any field there. The spin–orbit shifts of MgMoO₄ and Si₃Ge are from r²SCAN in VASP.", "check_against_measurements": {"summary": "The valence offsets were compared with published measurements on 103 pairs, whatever face was measured, and the conduction offsets on 40, many of them derived from measured gaps. They were 0.91 and 0.93 eV off (root mean square). Half of the valence offsets were within 0.38 eV, but 19 missed by over 1 eV, and the worst by 3.9 eV. Sorted afterwards, those with a face that is said to be made neutral by a partly filled plane, or with a warning of a field, did no better than predicting no change, and those with a gap of over 6 eV were about 1.2 eV off. The work and the dipole are unchecked. About a fifth of the library was added after this comparison: most of its magnets, ordered alloys and semimetals, every crystal of over 24 atoms, and those with Pr, Nd or a noble gas.", "properties": {"valence offset": {"bar": "missed, with a mean error in a change of 0.92 eV, against a bar of 0.35 and 1.76 for predicting no change", "least_change_taken_as_resolved": "0.95 eV"}, "conduction offset": {"bar": "missed, with a mean error in a change of 0.70 eV, against a bar of 0.35 and 1.42 for predicting no change", "least_change_taken_as_resolved": "0.95 eV"}}}, "warnings": ["Under this face, Si₃Ge's ordered cell has planes with unlike shares of Si and Ge, where a random alloy's are alike. So its bare levels and the values belong to this ordering and ending, and needn't be the alloy's.", "Si₃Ge is a small ordered cell, which stands for a crystal whose mixed atoms are usually disordered. Its gap and band edges may differ from a random one's by a few tenths of an eV.", "Nothing tests how far the two crystals would react in time, or whether this interface could be grown. Other faces, endings or oxygen contents can give very different values."], "caution": "Some of these results are doubtful; see the notes after them.", "substrate": {"formula": "MgMoO4", "space_group": "C2/m", "lattice_lengths_A": [10.24, 9.211, 7.018], "face": "(110)", "cells_in_the_ending": 1, "outer_planes_before_relaxing": "O₂, Mg₂O₄ at 0.6 Å, Mo₂ at 1.0 Å, O₃ at 2.6 Å", "on_the_relaxed_bare_face": "each element's outermost atom lies at a depth of 0.0 Å for O, 0.5 Å for Mg and 0.8 Å for Mo", "hse06_gap_eV": 5.12, "r2scan_rvv10_gap_without_spin_orbit_coupling_eV": 4.03, "spin_orbit_coupling_included": true, "bare_ionisation_energy_eV": 7.94, "bare_electron_affinity_eV": 2.83}, "film": {"formula": "Si3Ge", "space_group": "P-4m2", "lattice_lengths_A": [3.868, 3.868, 5.496], "face": "(210)", "cells_in_the_ending": 1, "outer_planes_before_relaxing": "Si, SiGe at 0.9 Å, Si₂ at 1.7 Å, SiGe at 2.6 Å (the cut goes through a plane of Si₂, and leaves it partly filled, with Si)", "on_the_relaxed_bare_face": "each element's outermost atom lies at a depth of 0.0 Å for Si and 0.2 Å for Ge", "note": "The lattice lengths are the unstrained crystal's, and the bare levels the strained film's.", "hse06_gap_eV": 0.82, "r2scan_rvv10_gap_without_spin_orbit_coupling_eV": 0.48, "spin_orbit_coupling_included": true, "bare_ionisation_energy_eV": 5.1, "bare_electron_affinity_eV": 4.28}, "fit": "2 cells of Si₃Ge(210) on 2 of MgMoO₄(110), with [1-20] along [1-12], in 94.3 Å² and 260 atoms; the film is strained by +0.8% and −1.6% in the plane and +0.4% along its normal", "values": {"valence_offset_eV": 4.38, "conduction_offset_eV": 0.09, "work_of_separation_J_per_m2": 0.65, "shortest_distance_across_A": 1.65, "interface_dipole_eV": 1.54, "alignment": "between types I and II, as the two conduction edges are nearly level"}, "standard_errors": {"work_of_separation_J_per_m2": 0.04, "valence_offset_eV": 0.24, "conduction_offset_eV": 0.24, "interface_dipole_eV": 0.27, "shortest_distance_across_A": 0.03}, "definitions": {"valence_offset_eV": "The film's valence edge less the substrate's.", "conduction_offset_eV": "The film's conduction edge less the substrate's.", "work_of_separation_J_per_m2": "The energy to part the interface into two relaxed slabs, with the film still strained.", "shortest_distance_across_A": "The shortest distance between an atom of the substrate and one of the film.", "interface_dipole_eV": "How far joining raises the film's levels against the substrate's, from where a common vacuum level puts them.", "standard_errors": "Rough allowances for tied endings, a field in a slab, charge in r²SCAN's bands or a semimetal's gap on the k-mesh. They aren't statistical, and leave out the method's own error."}, "search": ["the learned potential PET-MAD, with D3's dispersion, relaxed 32 placings in its first search and 32 more in its further one, and has a work of separation of 0.74 J/m² for the reported placing", "MgMoO₄ ends, before relaxing and in one cell of its face, in O₂, Mg₂O₄ at 0.6 Å, Mo₂ at 1.0 Å, O₃ at 2.6 Å", "Si₃Ge ends, before relaxing and in one cell of its face, in Si, SiGe at 0.9 Å, Si₂ at 1.7 Å, SiGe at 2.6 Å (the cut goes through a plane of Si₂, and leaves it partly filled, with Si)", "Si₃Ge's indices are on its ordered cell's axes, and its (210) is the (310) face of its parent diamond structure", "the far face of Si₃Ge, away from the interface, is capped with hydrogen, which the count of atoms includes"], "other_endings": ["in the same functional, on the earlier build, with the film mirrored or reversed, which ranks 0.07 J/m² behind: valence offset +3.91 eV, conduction offset −0.39 eV, dipole +1.00 eV and work of separation 0.57 J/m², with Si–O nearest across (its joined cell's furthest atom, of Si, moved 0.96 Å; less sure, for a rearranged bare slab and the start of a reaction or of mixing)"], "bonding": "shortest distance across 1.65 Å (Si–O, the film's atom first); contacts within 1.17 times their covalent radii and 0.7 Å of both atoms' shortest: Si–O 3.2 per nm² at 1.65–1.78 Å, Ge–Mg 2.1 per nm² at 2.67–2.71 Å, Si–Mg 1.1 per nm² at 2.73 Å", "structure": {"cell_A": [[-5.328, 6.843, 0.0], [-8.445, -6.843, 0.0], [0.0, 0.0, 57.6]], "symbols": "O O Mg O O Mg O O Mo Mo O O O O Mo Mo O O Mg O O Mg O O O O Mg O O Mg O O Mo Mo O O O O Mo Mo O O Mg O O Mg O O O O Mg O O Mg O O Mo Mo O O O O Mo Mo O O Mg O O Mg O O O O Mg O O Mg O O Mo Mo O O O O Mo Mo O O Mg O O Mg O O O O Mg O O Mg O O Mo Mo O O O O Mo Mo O O Mg O O Mg O O O O Mg O O Mg O O Mo Mo O O O O Mo Mo O O Mg O O Mg O O Si Ge Si Si Si Ge Si Si Si Ge Si Si Si Ge Si Si Si Ge Si Si Si Ge Si Si Si Ge Si Si Si Ge Si Si Si Ge Si Si Si Ge Si Si Si Ge Si Si Si Ge Si Si Si Ge Si Si H H H H H H Si Ge Si Si Si Ge Si Si Si Ge Si Si Si Ge Si Si Si Ge Si Si Si Ge Si Si Si Ge Si Si Si Ge Si Si Si Ge Si Si Si Ge Si Si Si Ge Si Si Si Ge Si Si Si Ge Si Si H H H H H H", "substrate_atoms": 144, "positions_from_the_learned_potential_A": [[-9.82, -2.01, 7.02], [-8.15, -4.3, 7.27], [-10.19, -3.96, 7.47], [-1.72, 0.81, 7.25], [-5.47, 5.37, 7.45], [-6.57, 0.49, 7.64], [-3.75, 3.11, 7.45], [-4.56, 0.21, 7.51], [-9.84, -0.44, 7.8], [-5.33, 3.68, 7.95], [-10.33, -3.78, 9.45], [-9.55, -0.69, 9.5], [-6.27, 0.65, 9.6], [-5.54, 3.63, 9.68], [-10.57, -3.85, 11.16], [-6.01, 0.25, 11.27], [-11.33, -0.47, 11.52], [-3.7, 3.53, 11.63], [-9.31, -0.65, 11.54], [-1.98, 1.32, 11.65], [-7.25, -1.0, 11.63], [-5.68, 3.79, 11.71], [-9.35, -2.74, 11.97], [-5.99, 1.81, 12.17], [-9.13, -0.58, 13.64], [-5.78, 3.97, 13.85], [-9.44, -2.56, 14.1], [-9.43, -4.6, 14.21], [-13.15, -0.08, 14.24], [-5.81, 1.88, 14.25], [-11.43, -2.33, 14.31], [-3.78, 1.67, 14.33], [-2.21, 0.96, 14.58], [-4.58, 5.07, 14.72], [-9.47, -2.32, 16.1], [-1.95, 0.56, 16.25], [-5.56, 2.08, 16.27], [-4.92, 4.96, 16.42], [-9.82, -2.43, 17.8], [-5.3, 1.67, 17.94], [-3.73, 0.96, 18.18], [-11.41, -1.88, 18.21], [-1.7, 0.75, 18.26], [-9.69, -4.13, 18.27], [-6.53, 0.39, 18.31], [-4.96, 5.19, 18.42], [-8.62, -1.33, 18.67], [-5.27, 3.22, 18.87], [-1.51, 0.82, 20.35], [-5.05, 5.37, 20.55], [-8.7, -1.18, 20.76], [-8.7, -3.23, 20.88], [-5.43, 1.27, 20.74], [-5.07, 3.24, 20.92], [-10.67, -0.84, 20.99], [-3.02, 3.06, 21.24], [-9.88, -4.51, 21.34], [-12.28, -0.37, 21.41], [-8.68, -1.3, 22.8], [-9.46, -4.89, 22.99], [-5.08, 3.05, 22.96], [-12.55, -0.54, 23.11], [-8.86, -1.07, 24.5], [-4.58, 2.93, 24.61], [-2.99, 2.21, 24.62], [-10.38, -0.26, 24.74], [-9.47, -4.93, 25.06], [-9.27, -2.53, 25.66], [-5.44, 1.51, 25.65], [-12.5, -0.27, 25.09], [-0.84, -0.14, 25.2], [-4.3, 4.52, 25.26], [-2.93, -2.01, 7.02], [-6.59, 2.54, 7.27], [-8.63, 2.88, 7.47], [-8.61, 0.81, 7.25], [-7.03, -1.48, 7.45], [-8.13, -6.36, 7.64], [-5.31, -3.73, 7.45], [-11.44, 0.21, 7.51], [-2.95, -0.44, 7.8], [-6.89, -3.16, 7.95], [-8.77, 3.07, 9.45], [-2.66, -0.69, 9.5], [-7.83, -6.19, 9.6], [-7.09, -3.21, 9.68], [-9.01, 2.99, 11.16], [-12.9, 0.25, 11.27], [-4.45, -0.47, 11.52], [-5.26, -3.31, 11.63], [-2.42, -0.65, 11.54], [-8.86, 1.32, 11.65], [-5.69, 5.84, 11.63], [-7.24, -3.06, 11.71], [-7.79, 4.11, 11.97], [-7.55, -5.03, 12.17], [-2.24, -0.58, 13.64], [-7.33, -2.87, 13.85], [-7.88, 4.29, 14.1], [-7.87, 2.24, 14.21], [-6.27, -0.08, 14.24], [-7.37, -4.96, 14.25], [-4.54, -2.33, 14.31], [-10.67, 1.67, 14.33], [-9.09, 0.96, 14.58], [-6.14, -1.78, 14.72], [-7.92, 4.52, 16.1], [-8.84, 0.56, 16.25], [-7.12, -4.76, 16.27], [-6.48, -1.89, 16.42], [-8.26, 4.41, 17.8], [-6.86, -5.17, 17.94], [-10.62, 0.96, 18.18], [-4.53, -1.88, 18.21], [-8.59, 0.75, 18.26], [-8.13, 2.72, 18.27], [-8.08, -6.45, 18.31], [-6.52, -1.65, 18.42], [-1.73, -1.33, 18.67], [-6.83, -3.63, 18.87], [-8.4, 0.82, 20.35], [-6.61, -1.47, 20.55], [-1.79, -1.2, 20.76], [-7.22, 3.54, 20.95], [-7.13, -5.5, 21.03], [-6.68, -3.56, 20.83], [-3.77, -0.99, 20.89], [-4.74, -3.8, 21.26], [-8.47, 2.32, 21.35], [-5.33, -0.37, 21.31], [-1.85, -1.13, 22.78], [-8.21, 1.85, 23.01], [-6.83, -2.48, 24.48], [-5.52, -0.31, 23.04], [-1.98, -1.34, 24.49], [-6.23, -3.7, 25.66], [-9.99, 2.61, 25.16], [-3.62, -0.98, 25.0], [-8.03, 2.11, 25.0], [-6.93, 3.79, 24.89], [-7.41, -5.04, 25.34], [-5.64, -0.67, 24.97], [-7.64, 0.09, 25.14], [-5.77, -1.94, 26.61], [-2.82, 0.58, 49.54], [-10.77, -2.27, 48.68], [-0.68, 0.41, 48.63], [-6.0, 5.12, 47.7], [-4.38, 0.78, 47.8], [-8.64, -4.86, 46.91], [-3.91, 4.49, 46.91], [-3.89, 2.3, 46.06], [-7.6, 4.9, 46.02], [-11.82, -0.77, 45.19], [-1.8, 1.76, 45.17], [-1.76, -0.43, 44.3], [-5.45, 2.14, 44.31], [-9.7, -3.52, 43.45], [-4.98, 5.87, 43.43], [-4.96, 3.67, 42.58], [-3.32, -0.6, 42.57], [-12.89, 0.59, 41.71], [-2.85, 3.13, 41.7], [-2.83, 0.93, 40.84], [-6.52, 3.51, 40.83], [-10.76, -2.15, 39.97], [-0.72, 0.39, 39.96], [-6.03, 5.03, 39.1], [-4.39, 0.77, 39.09], [-8.63, -4.89, 38.23], [-3.92, 4.5, 38.22], [-3.89, 2.3, 37.36], [-7.59, 4.88, 37.35], [-11.83, -0.78, 36.5], [-1.79, 1.76, 36.48], [-1.76, -0.44, 35.63], [-5.46, 2.14, 35.62], [-9.7, -3.52, 34.76], [-4.98, 5.87, 34.75], [-4.96, 3.67, 33.89], [-3.32, -0.6, 33.88], [-12.89, 0.59, 33.02], [-2.85, 3.13, 33.01], [-2.77, 0.94, 32.19], [-6.52, 3.49, 32.14], [-10.77, -2.18, 31.24], [-0.7, 0.42, 31.22], [-6.03, 5.04, 30.43], [-4.32, 0.81, 30.46], [-8.52, -4.9, 29.45], [-3.97, 4.53, 29.46], [-3.87, 2.28, 28.69], [-7.62, 4.56, 28.83], [-11.71, -0.8, 27.73], [-10.16, -4.6, 27.73], [-5.66, 1.43, 27.36], [-3.11, -0.73, 50.2], [-2.97, 1.62, 50.58], [-10.88, -0.99, 49.49], [-11.1, -3.39, 49.66], [-8.07, -6.36, 49.68], [-6.4, 4.23, 48.82], [-7.05, -2.84, 49.54], [-6.55, 1.15, 48.68], [-4.9, -3.01, 48.63], [-10.23, 1.7, 47.7], [-8.61, -2.64, 47.8], [-4.42, -1.43, 46.91], [-8.13, 1.07, 46.91], [-8.12, -1.12, 46.06], [-11.82, 1.48, 46.02], [-7.59, 2.65, 45.19], [-6.02, -1.66, 45.17], [-5.99, -3.85, 44.3], [-9.67, -1.28, 44.31], [-5.47, -0.1, 43.45], [-9.21, 2.45, 43.43], [-9.18, 0.24, 42.58], [-7.55, -4.02, 42.57], [-8.67, 4.01, 41.71], [-7.08, -0.29, 41.7], [-7.05, -2.49, 40.84], [-10.74, 0.09, 40.83], [-6.54, 1.27, 39.97], [-4.94, -3.03, 39.96], [-10.25, 1.61, 39.1], [-8.61, -2.65, 39.09], [-4.41, -1.46, 38.23], [-8.14, 1.08, 38.22], [-8.12, -1.12, 37.36], [-11.81, 1.45, 37.35], [-7.6, 2.64, 36.5], [-6.01, -1.66, 36.48], [-5.99, -3.86, 35.63], [-9.68, -1.28, 35.62], [-5.47, -0.1, 34.76], [-9.21, 2.45, 34.75], [-9.18, 0.24, 33.89], [-7.55, -4.02, 33.88], [-8.67, 4.01, 33.02], [-7.08, -0.29, 33.01], [-7.04, -2.48, 32.19], [-10.75, 0.08, 32.11], [-6.55, 1.25, 31.26], [-4.96, -3.02, 31.28], [-10.35, 1.65, 30.37], [-8.56, -2.71, 30.46], [-4.34, -1.42, 29.59], [-8.26, 1.04, 29.56], [-8.19, -1.18, 28.73], [-11.68, 1.6, 28.4], [-7.79, 2.48, 27.71], [-5.99, -0.98, 27.93], [-9.81, -2.29, 27.31], [-7.34, -4.15, 50.2], [-7.19, -1.8, 50.58], [-6.66, 2.43, 49.49], [-6.87, 0.03, 49.66], [-3.85, -2.93, 49.68], [-10.62, 0.8, 48.82]], "relaxed_positions_A": [[-9.82, -2.01, 7.02], [-8.15, -4.3, 7.27], [-10.19, -3.96, 7.47], [-1.72, 0.81, 7.25], [-5.47, 5.37, 7.45], [-6.57, 0.49, 7.64], [-3.75, 3.11, 7.45], [-4.56, 0.21, 7.51], [-9.84, -0.44, 7.8], [-5.33, 3.68, 7.95], [-10.33, -3.78, 9.45], [-9.55, -0.69, 9.5], [-6.27, 0.65, 9.6], [-5.54, 3.63, 9.68], [-10.57, -3.85, 11.16], [-6.01, 0.25, 11.27], [-11.33, -0.47, 11.52], [-3.7, 3.53, 11.63], [-9.31, -0.65, 11.54], [-1.98, 1.32, 11.65], [-7.25, -1.0, 11.63], [-5.68, 3.79, 11.71], [-9.35, -2.74, 11.97], [-5.99, 1.81, 12.17], [-9.13, -0.58, 13.64], [-5.78, 3.97, 13.85], [-9.44, -2.56, 14.1], [-9.43, -4.6, 14.21], [-13.15, -0.08, 14.24], [-5.81, 1.88, 14.25], [-11.43, -2.33, 14.31], [-3.78, 1.67, 14.33], [-2.21, 0.96, 14.58], [-4.58, 5.07, 14.72], [-9.47, -2.32, 16.1], [-1.95, 0.56, 16.25], [-5.56, 2.08, 16.27], [-4.92, 4.96, 16.42], [-9.82, -2.43, 17.8], [-5.3, 1.67, 17.94], [-3.73, 0.96, 18.18], [-11.41, -1.88, 18.21], [-1.7, 0.75, 18.26], [-9.69, -4.13, 18.27], [-6.53, 0.39, 18.31], [-4.96, 5.19, 18.42], [-8.62, -1.33, 18.67], [-5.27, 3.22, 18.87], [-1.51, 0.82, 20.35], [-5.05, 5.37, 20.55], [-8.71, -1.18, 20.81], [-8.71, -3.23, 20.84], [-5.41, 1.25, 20.67], [-5.08, 3.22, 20.96], [-10.69, -0.87, 20.95], [-3.02, 3.06, 21.26], [-9.88, -4.51, 21.35], [-12.28, -0.37, 21.41], [-8.68, -1.33, 22.8], [-9.41, -4.9, 22.98], [-5.16, 2.93, 22.94], [-12.53, -0.55, 23.11], [-8.87, -1.03, 24.51], [-4.56, 2.84, 24.59], [-2.98, 2.12, 24.53], [-10.37, -0.18, 24.7], [-9.5, -4.98, 25.1], [-9.24, -2.43, 25.69], [-5.41, 1.48, 25.67], [-12.5, -0.34, 25.14], [-0.84, -0.19, 25.21], [-4.27, 4.44, 25.19], [-2.93, -2.01, 7.02], [-6.59, 2.54, 7.27], [-8.63, 2.88, 7.47], [-8.61, 0.81, 7.25], [-7.03, -1.48, 7.45], [-8.13, -6.36, 7.64], [-5.31, -3.73, 7.45], [-11.44, 0.21, 7.51], [-2.95, -0.44, 7.8], [-6.89, -3.16, 7.95], [-8.77, 3.07, 9.45], [-2.66, -0.69, 9.5], [-7.83, -6.19, 9.6], [-7.09, -3.21, 9.68], [-9.01, 2.99, 11.16], [-12.9, 0.25, 11.27], [-4.45, -0.47, 11.52], [-5.26, -3.31, 11.63], [-2.42, -0.65, 11.54], [-8.86, 1.32, 11.65], [-5.69, 5.84, 11.63], [-7.24, -3.06, 11.71], [-7.79, 4.11, 11.97], [-7.55, -5.03, 12.17], [-2.24, -0.58, 13.64], [-7.33, -2.87, 13.85], [-7.88, 4.29, 14.1], [-7.87, 2.24, 14.21], [-6.27, -0.08, 14.24], [-7.37, -4.96, 14.25], [-4.54, -2.33, 14.31], [-10.67, 1.67, 14.33], [-9.09, 0.96, 14.58], [-6.14, -1.78, 14.72], [-7.92, 4.52, 16.1], [-8.84, 0.56, 16.25], [-7.12, -4.76, 16.27], [-6.48, -1.89, 16.42], [-8.26, 4.41, 17.8], [-6.86, -5.17, 17.94], [-10.62, 0.96, 18.18], [-4.53, -1.88, 18.21], [-8.59, 0.75, 18.26], [-8.13, 2.72, 18.27], [-8.08, -6.45, 18.31], [-6.52, -1.65, 18.42], [-1.73, -1.33, 18.67], [-6.83, -3.63, 18.87], [-8.4, 0.82, 20.35], [-6.61, -1.47, 20.55], [-1.79, -1.19, 20.79], [-7.23, 3.54, 20.93], [-7.14, -5.51, 21.01], [-6.7, -3.56, 20.85], [-3.77, -1.01, 20.87], [-4.75, -3.79, 21.21], [-8.48, 2.33, 21.34], [-5.32, -0.37, 21.3], [-1.81, -1.13, 22.76], [-8.25, 1.88, 23.0], [-6.8, -2.45, 24.46], [-5.52, -0.28, 23.02], [-1.99, -1.36, 24.48], [-6.26, -3.7, 25.67], [-10.02, 2.59, 25.22], [-3.63, -1.0, 24.95], [-8.08, 2.12, 25.04], [-6.95, 3.77, 24.87], [-7.42, -5.04, 25.31], [-5.66, -0.7, 24.97], [-7.63, 0.12, 25.13], [-5.77, -1.95, 26.62], [-2.79, 0.64, 49.54], [-10.74, -2.21, 48.68], [-0.64, 0.48, 48.63], [-5.97, 5.18, 47.71], [-4.35, 0.85, 47.8], [-8.6, -4.79, 46.92], [-3.87, 4.56, 46.91], [-3.86, 2.36, 46.06], [-7.56, 4.96, 46.02], [-11.78, -0.71, 45.19], [-1.76, 1.82, 45.17], [-1.72, -0.37, 44.3], [-5.41, 2.21, 44.31], [-9.66, -3.46, 43.45], [-4.95, 5.93, 43.44], [-4.92, 3.73, 42.58], [-3.29, -0.54, 42.57], [-12.86, 0.65, 41.71], [-2.82, 3.19, 41.7], [-2.79, 0.99, 40.84], [-6.48, 3.57, 40.83], [-10.72, -2.09, 39.98], [-0.68, 0.46, 39.96], [-5.99, 5.1, 39.11], [-4.35, 0.83, 39.1], [-8.59, -4.82, 38.24], [-3.88, 4.56, 38.23], [-3.86, 2.36, 37.37], [-7.55, 4.94, 37.36], [-11.79, -0.72, 36.5], [-1.75, 1.82, 36.49], [-1.73, -0.38, 35.63], [-5.42, 2.2, 35.62], [-9.66, -3.46, 34.76], [-4.95, 5.93, 34.75], [-4.92, 3.73, 33.89], [-3.29, -0.54, 33.88], [-12.86, 0.65, 33.03], [-2.82, 3.19, 33.01], [-2.75, 1.0, 32.19], [-6.5, 3.52, 32.14], [-10.74, -2.13, 31.23], [-0.67, 0.49, 31.23], [-5.95, 5.1, 30.45], [-4.28, 0.85, 30.46], [-8.51, -4.84, 29.44], [-3.92, 4.57, 29.45], [-3.82, 2.33, 28.67], [-7.59, 4.48, 28.95], [-11.78, -0.75, 27.67], [-10.13, -4.53, 27.71], [-5.6, 1.42, 27.4], [-3.08, -0.66, 50.2], [-2.93, 1.68, 50.59], [-10.85, -0.93, 49.49], [-11.06, -3.33, 49.66], [-8.03, -6.29, 49.69], [-6.36, 4.29, 48.83], [-7.01, -2.78, 49.54], [-6.51, 1.21, 48.68], [-4.86, -2.95, 48.63], [-10.19, 1.76, 47.71], [-8.57, -2.57, 47.8], [-4.38, -1.37, 46.92], [-8.09, 1.13, 46.91], [-8.08, -1.06, 46.06], [-11.78, 1.54, 46.02], [-7.56, 2.71, 45.19], [-5.98, -1.6, 45.17], [-5.95, -3.79, 44.3], [-9.63, -1.22, 44.31], [-5.44, -0.03, 43.45], [-9.17, 2.51, 43.44], [-9.15, 0.31, 42.58], [-7.51, -3.96, 42.57], [-8.63, 4.07, 41.71], [-7.04, -0.23, 41.7], [-7.01, -2.43, 40.84], [-10.71, 0.15, 40.83], [-6.5, 1.33, 39.98], [-4.91, -2.97, 39.96], [-10.21, 1.68, 39.11], [-8.58, -2.59, 39.1], [-4.37, -1.4, 38.24], [-8.1, 1.14, 38.23], [-8.08, -1.06, 37.37], [-11.77, 1.52, 37.36], [-7.57, 2.7, 36.5], [-5.97, -1.6, 36.49], [-5.95, -3.8, 35.63], [-9.64, -1.22, 35.62], [-5.44, -0.03, 34.76], [-9.17, 2.51, 34.75], [-9.15, 0.31, 33.89], [-7.51, -3.96, 33.88], [-8.63, 4.07, 33.03], [-7.04, -0.23, 33.01], [-7.01, -2.42, 32.19], [-10.73, 0.13, 32.11], [-6.51, 1.29, 31.24], [-4.92, -2.99, 31.3], [-10.33, 1.71, 30.36], [-8.54, -2.66, 30.47], [-4.31, -1.39, 29.6], [-8.25, 1.09, 29.59], [-8.16, -1.13, 28.73], [-11.69, 1.63, 28.39], [-7.73, 2.49, 27.7], [-5.95, -0.99, 27.95], [-9.81, -2.19, 27.36], [-7.3, -4.09, 50.2], [-7.16, -1.74, 50.59], [-6.62, 2.5, 49.49], [-6.84, 0.09, 49.66], [-3.81, -2.87, 49.69], [-10.58, 0.87, 48.83]], "largest_force_eV_per_A": 0.038}, "notes_on_the_results": {"warnings": ["Si₃Ge's bare levels, and so the dipole, are those of its partly filled plane, and may be far from a real surface's. So may the line-up, where the crystals hardly bond.", "The joined cell has rearranged, moving an atom of O in MgMoO₄ by 1.8 Å, and another search could end elsewhere.", "Alone, the slab of Si₃Ge has rearranged, moving an atom of Si by 1.3 Å, much as in the joined cell. Its bare levels are that slab's, and the work is measured against it.", "Another arrangement ties with the reported one, so its values could have come first.", "The comparison with measurements was made on an earlier build than this pair's runs, and wasn't repeated on theirs."]}, "run_times": ["structure search with the learned potential PET-MAD and D3 (260 atoms): 983 s on 16 vCPUs (AMD EPYC).", "r²SCAN+rVV10 potentials and edges of a bulk crystal in our DFT code, 2 runs (4 to 24 atoms): 4 to 17 s each on 16 vCPUs (AMD EPYC, Intel Xeon).", "HSE06 band edges of a bulk crystal in our DFT code (24 atoms): 19 s on 60 vCPUs (AMD EPYC).", "HSE06 band edges of a bulk crystal in our DFT code (4 atoms): 7 s on 16 vCPUs (AMD EPYC).", "r²SCAN+rVV10 relaxation of a slab in our DFT code, 3 runs (116 to 260 atoms): 92 to 1,137 s each on 16 vCPUs (AMD EPYC, Intel Xeon).", "r²SCAN+rVV10 single point of a slab in our DFT code, 3 runs (116 to 260 atoms): 53 to 411 s each on 16 vCPUs (AMD EPYC, Intel Xeon).", "structure search with the learned potential PET-MAD and D3 (260 atoms): 493 s on 16 vCPUs (Intel Xeon).", "r²SCAN+rVV10 single point of a slab in our DFT code, 2 runs (260 atoms): 176 to 255 s each on 32 vCPUs (Intel Xeon).", "r²SCAN+rVV10 single point of a slab in our DFT code, 3 runs (116 to 144 atoms): 68 to 211 s each on 16 vCPUs (Intel Xeon).", "potentials and band edges of a bulk crystal in our DFT code, in r²SCAN+rVV10, 2 runs (4 to 24 atoms): 7 to 9 s each on 16 vCPUs (AMD EPYC, Intel Xeon).", "r²SCAN+rVV10 relaxation of a slab in our DFT code (260 atoms): 306 s on 32 vCPUs (AMD EPYC).", "r²SCAN+rVV10 relaxation of a slab in our DFT code (116 atoms): 514 s on 16 vCPUs (Intel Xeon).", "HSE06 band edges of MgMoO₄, at listed points and over the zone, in our DFT code (24 atoms): 24 s on 16 vCPUs (AMD EPYC).", "HSE06 band edges of Si₃Ge, at listed points and over the zone, in our DFT code (4 atoms): 11 s on 16 vCPUs (AMD EPYC)."]}